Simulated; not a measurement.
{"material": "P6₃/mmc MgMoN₂(10-12) on I4/mmm K₂MgH₄(001)", "family": "junctions of semiconductors and insulators", "design": {"substrate": "K2MgH4", "film": "MgMoN2", "fit": 1}, "method": "One abrupt interface between two stoichiometric slabs in vacuum, at 0 K, with the film strained to the substrate. Indices are on the axes of each space group's standard setting. Each crystal was relaxed beforehand in r²SCAN+rVV10 in VASP. The learned potential PET-MAD ranked its faces and endings, and with D3 chose the arrangement, and but for magnetic metals and some other magnets set the film's thinning and inner displacements and each slab's far face, which DFT holds as they are. r²SCAN+rVV10 in our DFT code (PAW, 480 eV, dipole correction) relaxed up to 6 Å on each side of the interface, and the same atoms of each slab alone, for up to three pairs of endings. The values are those of the pair with the highest work of separation less the cost of its two cuts, which is the potential's less what the bare slabs gain in DFT. Band edges are those of the unstrained bulk crystals in HSE06, plus any spin–orbit shift from r²SCAN in VASP, lined up by the atoms' potentials in each slab's middle, and followed to the interface along any field there.", "check_against_measurements": {"summary": "The valence offsets were compared with published measurements on 103 pairs, whatever face was measured, and the conduction offsets on 40, many of them derived from measured gaps. They were 0.91 and 0.93 eV off (root mean square). Half of the valence offsets were within 0.38 eV, but 19 missed by over 1 eV, and the worst by 3.9 eV. Sorted afterwards, those with a face that is said to be made neutral by a partly filled plane, or with a warning of a field, did no better than predicting no change, and those with a gap of over 6 eV were about 1.2 eV off. The work and the dipole are unchecked. About a fifth of the library was added after this comparison: most of its magnets, ordered alloys and semimetals, every crystal of over 24 atoms, and those with Pr, Nd or a noble gas.", "properties": {"valence offset": {"bar": "missed, with a mean error in a change of 0.92 eV, against a bar of 0.35 and 1.76 for predicting no change", "least_change_taken_as_resolved": "0.95 eV"}, "conduction offset": {"bar": "missed, with a mean error in a change of 0.70 eV, against a bar of 0.35 and 1.42 for predicting no change", "least_change_taken_as_resolved": "0.95 eV"}}}, "known_limit": "Our DFT code often warns that a k-mesh, which is shifted off Γ, lacks the crystal's symmetry. For 107 bulk crystals with that warning, the HSE06 gaps were within 0.1 eV of VASP's. Its effect on the slabs is untested.", "warnings": ["Nothing tests how far the two crystals would react in time, or whether this interface could be grown. Other faces, endings or oxygen contents can give very different values."], "caution": "Some of these results are doubtful; see the notes after them.", "substrate": {"formula": "K2MgH4", "space_group": "I4/mmm", "lattice_lengths_A": [3.986, 3.986, 13.451], "face": "(001)", "cells_in_the_ending": 1, "outer_planes_before_relaxing": "KH, MgH₂ at 2.0 Å", "on_the_relaxed_bare_face": "each element's outermost atom lies at a depth of 0.0 Å for H, 0.0 Å for K and 2.0 Å for Mg", "hse06_gap_eV": 4.6, "r2scan_rvv10_gap_without_spin_orbit_coupling_eV": 4.06, "spin_orbit_coupling_included": false, "bare_ionisation_energy_eV": 4.19, "bare_electron_affinity_eV": -0.42}, "film": {"formula": "MgMoN2", "space_group": "P6_3/mmc", "lattice_lengths_A": [2.906, 2.906, 10.504], "face": "(10-12)", "cells_in_the_ending": 1, "outer_planes_before_relaxing": "N, MoN at 1.1 Å, Mg₂N at 1.4 Å, Mo at 1.7 Å", "on_the_relaxed_bare_face": "each element's outermost atom lies at a depth of 0.0 Å for N, 1.0 Å for Mo and 1.1 Å for Mg", "note": "The lattice lengths are the unstrained crystal's, and the bare levels the strained film's.", "hse06_gap_eV": 1.28, "r2scan_rvv10_gap_without_spin_orbit_coupling_eV": 0.87, "spin_orbit_coupling_included": true, "bare_ionisation_energy_eV": 4.69, "bare_electron_affinity_eV": 3.41}, "fit": "2 cells of MgMoN₂(10-12) on 4 of K₂MgH₄(001), with [1-210] along [1-10], in 63.6 Å² and 244 atoms; the film is strained by −3.0% and −3.2% in the plane and +1.8% along its normal", "values": {"valence_offset_eV": 0.57, "conduction_offset_eV": -2.75, "work_of_separation_J_per_m2": 0.36, "shortest_distance_across_A": 2.93, "interface_dipole_eV": 1.07, "alignment": "straddling (type I), with the lower conduction edge in MgMoN₂ and the higher valence edge in MgMoN₂"}, "standard_errors": {}, "definitions": {"valence_offset_eV": "The film's valence edge less the substrate's.", "conduction_offset_eV": "The film's conduction edge less the substrate's.", "work_of_separation_J_per_m2": "The energy to part the interface into two relaxed slabs, with the film still strained.", "shortest_distance_across_A": "The shortest distance between an atom of the substrate and one of the film.", "interface_dipole_eV": "How far joining raises the film's levels against the substrate's, from where a common vacuum level puts them."}, "search": ["the learned potential PET-MAD, with D3's dispersion, relaxed 32 placings, and has a work of separation of 0.48 J/m² for this one", "K₂MgH₄ ends, before relaxing and in one cell of its face, in KH, MgH₂ at 2.0 Å", "MgMoN₂ ends, before relaxing and in one cell of its face, in N, MoN at 1.1 Å, Mg₂N at 1.4 Å, Mo at 1.7 Å"], "other_endings": [], "bonding": "shortest distance across 2.93 Å (N–K, the film's atom first); contacts within 1.17 times their covalent radii and 0.7 Å of both atoms' shortest: N–K 6.3 per nm² at 2.93–3.04 Å, Mg–K 4.7 per nm² at 3.44–3.79 Å, Mo–K 3.1 per nm² at 3.65 Å", "structure": {"cell_A": [[3.986, 3.986, 0.0], [-7.972, 7.972, 0.0], [0.0, 0.0, 57.6]], "symbols": "H K Mg H H K H H K Mg H H K H H K Mg H H K H H K Mg H H K H H K Mg H H K H H K Mg H H K H H K Mg H H K H H K Mg H H K H H K Mg H H K H H K Mg H H K H H K Mg H H K H H K Mg H H K H N Mo N Mg Mg N Mo N N Mo N Mg Mg N Mo N N Mo N Mg Mg N Mo N N Mo N Mg Mg N Mo N N Mo N Mg Mg N Mo N N Mo N Mg Mg N Mo N N Mo N Mg Mg N Mo N N Mo N Mg Mg N Mo N N Mo N Mg Mg N Mo N N Mo N Mg Mg N Mo N N Mo N Mg Mg N Mo N N Mo N Mg Mg N Mo N N Mo N Mg Mg N Mo N N Mo N Mg Mg N Mo N N Mo N Mg Mg N Mo N N Mo N Mg Mg N Mo N N Mo N Mg Mg N Mo N N Mo N Mg Mg N Mo N N Mo N Mg Mg N Mo N N Mo N Mg Mg N Mo N", "substrate_atoms": 84, "positions_from_the_learned_potential_A": [[-0.01, 7.97, 7.25], [-2.0, 5.97, 7.29], [-0.0, 7.97, 9.23], [-2.0, 3.99, 9.24], [-3.98, 5.98, 9.25], [-2.0, 5.98, 11.16], [-0.0, 7.97, 11.23], [-1.99, 5.98, 13.93], [-3.99, 3.99, 13.98], [-1.99, 5.98, 15.93], [-3.99, 5.98, 15.93], [-1.99, 3.99, 15.93], [-3.99, 3.99, 17.88], [-1.99, 5.98, 17.93], [-0.02, 7.99, 20.6], [-2.0, 5.99, 20.73], [-3.97, 3.98, 22.67], [-2.01, 4.0, 22.55], [-3.97, 5.97, 22.64], [-1.94, 5.93, 24.57], [-3.98, 3.99, 24.66], [-3.99, 7.97, 7.25], [-2.0, 9.96, 7.29], [-3.99, 7.97, 9.23], [-2.0, 7.98, 9.24], [-3.98, 9.97, 9.25], [-2.0, 9.96, 11.16], [-3.99, 7.97, 11.23], [-5.98, 5.98, 13.93], [-3.99, 7.97, 13.98], [-5.98, 5.98, 15.93], [-3.99, 9.97, 15.93], [-1.99, 7.97, 15.93], [-3.99, 7.97, 17.88], [-5.98, 5.98, 17.93], [-3.96, 7.94, 20.6], [-5.96, 5.96, 20.74], [-3.99, 7.98, 22.68], [-1.98, 7.97, 22.64], [-3.96, 9.94, 22.54], [-6.01, 6.01, 24.65], [-4.0, 8.0, 24.63], [3.98, 3.98, 7.25], [-5.98, 9.96, 7.29], [3.98, 3.99, 9.23], [-5.98, 7.98, 9.24], [0.0, 1.99, 9.25], [1.99, 1.99, 11.16], [3.98, 3.98, 11.23], [1.99, 1.99, 13.93], [0.0, 0.0, 13.98], [1.99, 1.99, 15.93], [0.0, 1.99, 15.93], [-5.98, 7.97, 15.93], [0.0, 0.0, 17.88], [1.99, 1.99, 17.93], [-3.97, 11.94, 20.57], [-5.96, 9.95, 20.73], [-7.94, 7.95, 22.6], [-5.95, 7.95, 22.54], [0.01, 1.98, 22.54], [1.89, 2.1, 24.68], [-7.9, 7.9, 24.47], [-0.01, 3.98, 7.25], [1.99, 5.97, 7.29], [-0.0, 3.99, 9.23], [1.99, 3.99, 9.24], [0.0, 5.98, 9.25], [1.99, 5.98, 11.16], [-0.0, 3.98, 11.23], [-1.99, 1.99, 13.93], [0.0, 3.99, 13.98], [-1.99, 1.99, 15.93], [0.0, 5.98, 15.93], [1.99, 3.99, 15.93], [0.0, 3.99, 17.88], [-1.99, 1.99, 17.93], [-0.01, 3.99, 20.57], [-2.0, 2.0, 20.73], [0.0, 3.99, 22.59], [2.0, 3.98, 22.54], [-0.01, 6.0, 22.55], [2.12, 5.85, 24.63], [-0.05, 4.05, 24.45], [-2.12, 10.09, 50.35], [-1.11, 9.08, 49.33], [-1.03, 7.0, 49.34], [1.05, 6.92, 49.17], [-3.92, 9.9, 49.25], [1.16, 4.82, 48.98], [3.13, 4.84, 48.52], [-2.6, 8.57, 47.99], [-3.48, 11.45, 47.74], [-1.27, 7.24, 47.06], [0.78, 7.19, 46.92], [0.82, 5.16, 46.73], [-2.18, 10.14, 46.73], [2.89, 5.08, 46.56], [2.97, 3.0, 46.36], [-0.84, 8.81, 45.76], [-3.71, 9.68, 45.36], [0.46, 7.5, 44.81], [0.52, 5.45, 44.61], [2.58, 5.38, 44.43], [-2.4, 8.37, 44.43], [2.65, 3.32, 44.25], [-3.27, 11.24, 44.05], [-1.1, 7.06, 43.49], [-1.97, 9.93, 43.06], [0.21, 5.76, 42.51], [2.26, 5.7, 42.3], [2.33, 3.64, 42.12], [-0.66, 8.62, 42.12], [-3.58, 11.55, 41.94], [-3.52, 9.5, 41.74], [0.64, 7.32, 41.18], [-2.22, 8.19, 40.75], [1.95, 6.01, 40.2], [2.01, 3.96, 39.99], [-3.9, 11.87, 39.81], [-0.91, 6.88, 39.81], [-3.84, 9.81, 39.63], [-1.78, 9.75, 39.43], [0.39, 5.58, 38.87], [-0.48, 8.45, 38.44], [1.7, 4.27, 37.89], [3.75, 4.22, 37.68], [-4.15, 10.13, 37.5], [0.83, 7.14, 37.5], [-2.09, 10.06, 37.32], [-2.03, 8.01, 37.12], [2.13, 5.83, 36.56], [-2.72, 4.71, 36.13], [3.44, 4.53, 35.58], [-4.47, 10.45, 35.37], [-2.41, 10.38, 35.19], [0.58, 5.39, 35.19], [-4.34, 6.33, 35.01], [-0.29, 8.26, 34.8], [1.88, 4.09, 34.25], [1.01, 6.96, 33.82], [-6.78, 8.76, 33.27], [-2.73, 10.7, 33.06], [-2.66, 8.64, 32.88], [2.32, 5.65, 32.88], [-0.61, 8.58, 32.71], [-0.55, 6.52, 32.5], [3.62, 4.34, 31.96], [-1.23, 3.22, 31.55], [-3.05, 11.02, 30.96], [-2.97, 8.95, 30.75], [-0.9, 8.87, 30.58], [2.1, 3.88, 30.59], [-2.85, 4.84, 30.4], [1.19, 6.78, 30.26], [-4.57, 10.55, 29.58], [2.52, 5.45, 29.31], [-5.2, 7.2, 28.79], [-1.24, 9.2, 28.33], [-1.12, 7.11, 28.17], [3.88, 4.09, 28.01], [0.96, 7.01, 27.99], [1.03, 4.95, 28.0], [0.06, 1.94, 26.95], [-4.11, 8.09, 50.35], [-3.1, 7.08, 49.33], [-3.02, 5.01, 49.34], [-0.95, 4.93, 49.17], [-5.91, 7.9, 49.25], [-0.84, 2.83, 48.98], [1.13, 2.85, 48.52], [-4.59, 6.58, 47.99], [-5.48, 9.46, 47.74], [-3.26, 5.25, 47.06], [-1.22, 5.2, 46.92], [-1.18, 3.17, 46.73], [-4.17, 8.15, 46.73], [0.9, 3.08, 46.56], [0.97, 1.01, 46.36], [-2.83, 6.81, 45.76], [-5.7, 7.69, 45.36], [-1.53, 5.51, 44.81], [-1.47, 3.46, 44.61], [0.59, 3.39, 44.43], [-4.39, 6.38, 44.43], [0.65, 1.33, 44.25], [-5.26, 9.24, 44.05], [-3.09, 5.07, 43.49], [-3.96, 7.94, 43.06], [-1.78, 3.77, 42.51], [0.27, 3.71, 42.3], [0.34, 1.65, 42.12], [-2.65, 6.63, 42.12], [-5.58, 9.56, 41.94], [-5.52, 7.5, 41.74], [-1.35, 5.32, 41.18], [-4.21, 6.2, 40.75], [-0.04, 4.02, 40.2], [0.02, 1.97, 39.99], [-5.89, 9.87, 39.81], [-2.91, 4.89, 39.81], [-5.83, 7.82, 39.63], [-3.78, 7.76, 39.43], [-1.6, 3.58, 38.87], [-2.47, 6.45, 38.44], [-0.29, 2.28, 37.89], [1.76, 2.22, 37.68], [-6.15, 8.13, 37.5], [-1.16, 5.14, 37.5], [-4.09, 8.07, 37.32], [-4.03, 6.02, 37.12], [0.14, 3.83, 36.56], [-0.73, 6.7, 36.13], [1.45, 2.53, 35.58], [-6.46, 8.45, 35.37], [-4.4, 8.39, 35.19], [-1.42, 3.4, 35.19], [-2.35, 8.32, 35.01], [-2.29, 6.27, 34.8], [-0.11, 2.09, 34.25], [-0.98, 4.96, 33.82], [-4.78, 10.76, 33.27], [-4.72, 8.71, 33.06], [-4.66, 6.64, 32.88], [0.32, 3.65, 32.88], [-2.6, 6.58, 32.71], [-2.54, 4.53, 32.5], [1.63, 2.35, 31.95], [0.76, 5.22, 31.55], [-5.04, 9.02, 30.96], [-4.97, 6.96, 30.75], [-2.89, 6.88, 30.58], [0.1, 1.88, 30.59], [-0.86, 6.84, 30.4], [-0.81, 4.79, 30.25], [-6.57, 8.55, 29.58], [0.52, 3.46, 29.32], [-3.22, 9.18, 28.79], [-3.23, 7.21, 28.33], [-3.13, 5.11, 28.17], [1.85, 2.14, 28.14], [-1.04, 5.03, 27.98], [-0.96, 2.96, 28.0], [2.04, 3.92, 26.95]], "relaxed_positions_A": [[-0.01, 7.97, 7.25], [-2.0, 5.97, 7.29], [-0.0, 7.97, 9.23], [-2.0, 3.99, 9.24], [-3.98, 5.98, 9.25], [-2.0, 5.98, 11.16], [-0.0, 7.97, 11.23], [-1.99, 5.98, 13.93], [-3.99, 3.99, 13.98], [-1.99, 5.98, 15.93], [-3.99, 5.98, 15.93], [-1.99, 3.99, 15.93], [-3.99, 3.99, 17.88], [-1.99, 5.98, 17.93], [-0.01, 7.98, 20.66], [-2.0, 5.99, 20.7], [-3.98, 3.99, 22.68], [-2.01, 3.99, 22.65], [-3.98, 5.97, 22.7], [-1.97, 5.96, 24.57], [-4.0, 4.0, 24.81], [-3.99, 7.97, 7.25], [-2.0, 9.96, 7.29], [-3.99, 7.97, 9.23], [-2.0, 7.98, 9.24], [-3.98, 9.97, 9.25], [-2.0, 9.96, 11.16], [-3.99, 7.97, 11.23], [-5.98, 5.98, 13.93], [-3.99, 7.97, 13.98], [-5.98, 5.98, 15.93], [-3.99, 9.97, 15.93], [-1.99, 7.97, 15.93], [-3.99, 7.97, 17.88], [-5.98, 5.98, 17.93], [-3.96, 7.95, 20.67], [-5.96, 5.96, 20.71], [-3.99, 7.98, 22.68], [-1.98, 7.97, 22.7], [-3.97, 9.95, 22.62], [-6.0, 6.0, 24.68], [-3.98, 7.97, 24.67], [3.98, 3.98, 7.25], [-5.98, 9.96, 7.29], [3.98, 3.99, 9.23], [-5.98, 7.98, 9.24], [0.0, 1.99, 9.25], [1.99, 1.99, 11.16], [3.98, 3.98, 11.23], [1.99, 1.99, 13.93], [0.0, 0.0, 13.98], [1.99, 1.99, 15.93], [0.0, 1.99, 15.93], [-5.98, 7.97, 15.93], [0.0, 0.0, 17.88], [1.99, 1.99, 17.93], [-3.97, 11.95, 20.63], [-5.96, 9.95, 20.7], [-7.94, 7.95, 22.62], [-5.96, 7.96, 22.62], [0.0, 1.99, 22.62], [1.91, 2.08, 24.68], [-7.9, 7.91, 24.56], [-0.01, 3.98, 7.25], [1.99, 5.97, 7.29], [-0.0, 3.99, 9.23], [1.99, 3.99, 9.24], [0.0, 5.98, 9.25], [1.99, 5.98, 11.16], [-0.0, 3.98, 11.23], [-1.99, 1.99, 13.93], [0.0, 3.99, 13.98], [-1.99, 1.99, 15.93], [0.0, 5.98, 15.93], [1.99, 3.99, 15.93], [0.0, 3.99, 17.88], [-1.99, 1.99, 17.93], [-0.01, 4.0, 20.64], [-2.0, 2.0, 20.7], [-0.01, 3.99, 22.62], [2.0, 3.99, 22.62], [-0.0, 6.0, 22.65], [2.1, 5.87, 24.63], [-0.07, 4.06, 24.56], [-2.12, 10.09, 50.34], [-1.11, 9.08, 49.32], [-1.03, 7.01, 49.33], [1.05, 6.93, 49.16], [-3.92, 9.9, 49.24], [1.15, 4.82, 48.97], [3.12, 4.85, 48.51], [-2.6, 8.57, 47.98], [-3.49, 11.45, 47.73], [-1.27, 7.25, 47.05], [0.77, 7.2, 46.91], [0.82, 5.16, 46.73], [-2.18, 10.15, 46.72], [2.89, 5.08, 46.55], [2.97, 3.01, 46.35], [-0.84, 8.81, 45.76], [-3.71, 9.68, 45.35], [0.46, 7.51, 44.81], [0.52, 5.46, 44.61], [2.58, 5.39, 44.42], [-2.4, 8.38, 44.42], [2.65, 3.33, 44.24], [-3.27, 11.24, 44.04], [-1.1, 7.07, 43.48], [-1.97, 9.94, 43.06], [0.21, 5.77, 42.5], [2.26, 5.71, 42.3], [2.33, 3.65, 42.11], [-0.66, 8.63, 42.11], [-3.59, 11.55, 41.93], [-3.53, 9.5, 41.73], [0.64, 7.32, 41.17], [-2.22, 8.2, 40.75], [1.95, 6.02, 40.19], [2.01, 3.97, 39.98], [-3.9, 11.87, 39.8], [-0.91, 6.89, 39.8], [-3.84, 9.81, 39.62], [-1.78, 9.75, 39.42], [0.39, 5.58, 38.86], [-0.48, 8.45, 38.44], [1.7, 4.28, 37.88], [3.75, 4.22, 37.67], [-4.15, 10.13, 37.49], [0.83, 7.14, 37.49], [-2.1, 10.06, 37.31], [-2.04, 8.01, 37.11], [2.13, 5.83, 36.55], [-2.72, 4.71, 36.13], [3.44, 4.53, 35.57], [-4.47, 10.45, 35.36], [-2.41, 10.38, 35.18], [0.57, 5.4, 35.18], [-4.34, 6.33, 35.0], [-0.3, 8.26, 34.8], [1.88, 4.09, 34.24], [1.01, 6.96, 33.82], [-6.78, 8.77, 33.26], [-2.73, 10.7, 33.05], [-2.67, 8.64, 32.87], [2.32, 5.65, 32.87], [-0.61, 8.58, 32.71], [-0.55, 6.53, 32.49], [3.62, 4.34, 31.94], [-1.24, 3.23, 31.53], [-3.05, 11.01, 30.94], [-2.97, 8.95, 30.73], [-0.9, 8.87, 30.53], [2.1, 3.88, 30.57], [-2.85, 4.84, 30.39], [1.19, 6.78, 30.22], [-4.58, 10.56, 29.58], [2.53, 5.44, 29.29], [-5.21, 7.21, 28.74], [-1.24, 9.2, 28.32], [-1.13, 7.12, 28.08], [3.89, 4.08, 27.99], [0.96, 7.0, 27.99], [1.03, 4.94, 27.98], [0.07, 1.94, 26.95], [-4.11, 8.1, 50.34], [-3.1, 7.09, 49.32], [-3.02, 5.01, 49.33], [-0.95, 4.93, 49.16], [-5.92, 7.91, 49.24], [-0.84, 2.83, 48.97], [1.13, 2.85, 48.51], [-4.59, 6.58, 47.98], [-5.48, 9.46, 47.73], [-3.26, 5.25, 47.05], [-1.22, 5.2, 46.91], [-1.18, 3.17, 46.73], [-4.17, 8.15, 46.72], [0.9, 3.09, 46.55], [0.97, 1.01, 46.35], [-2.84, 6.82, 45.76], [-5.7, 7.69, 45.35], [-1.53, 5.51, 44.81], [-1.47, 3.46, 44.61], [0.59, 3.39, 44.42], [-4.4, 6.38, 44.42], [0.65, 1.34, 44.24], [-5.27, 9.25, 44.04], [-3.09, 5.08, 43.48], [-3.96, 7.94, 43.06], [-1.78, 3.77, 42.5], [0.27, 3.71, 42.3], [0.34, 1.65, 42.11], [-2.66, 6.63, 42.11], [-5.58, 9.56, 41.93], [-5.52, 7.51, 41.73], [-1.35, 5.33, 41.17], [-4.21, 6.2, 40.75], [-0.04, 4.02, 40.19], [0.02, 1.97, 39.98], [-5.89, 9.88, 39.8], [-2.91, 4.89, 39.8], [-5.83, 7.82, 39.62], [-3.78, 7.76, 39.42], [-1.6, 3.59, 38.86], [-2.47, 6.46, 38.44], [-0.29, 2.28, 37.88], [1.76, 2.23, 37.67], [-6.15, 8.14, 37.49], [-1.17, 5.15, 37.49], [-4.09, 8.07, 37.31], [-4.03, 6.02, 37.11], [0.14, 3.84, 36.55], [-0.73, 6.71, 36.13], [1.45, 2.54, 35.57], [-6.47, 8.46, 35.36], [-4.41, 8.39, 35.18], [-1.42, 3.4, 35.18], [-2.35, 8.32, 35.0], [-2.29, 6.27, 34.8], [-0.11, 2.1, 34.24], [-0.98, 4.97, 33.82], [-4.79, 10.76, 33.26], [-4.72, 8.71, 33.05], [-4.66, 6.65, 32.87], [0.32, 3.66, 32.87], [-2.6, 6.59, 32.7], [-2.54, 4.53, 32.49], [1.63, 2.35, 31.94], [0.75, 5.22, 31.53], [-5.04, 9.02, 30.94], [-4.96, 6.95, 30.73], [-2.89, 6.88, 30.53], [0.1, 1.88, 30.57], [-0.86, 6.84, 30.39], [-0.81, 4.79, 30.22], [-6.58, 8.56, 29.58], [0.53, 3.45, 29.3], [-3.22, 9.19, 28.74], [-3.22, 7.21, 28.33], [-3.14, 5.11, 28.08], [1.87, 2.11, 28.12], [-1.04, 5.02, 27.98], [-0.96, 2.95, 27.99], [2.04, 3.91, 26.95]], "largest_force_eV_per_A": 0.061}, "notes_on_the_results": {"warnings": ["Alone, the slab of MgMoN₂ has states deep in its gap, as a face that isn't fully reconstructed does. Its bare levels, the dipole and the work may therefore be far from a real surface's, and so may the line-up where the crystals hardly bond.", "The joined cell has next to no gap in r²SCAN, so the offsets depend on how the states there are filled."]}, "run_times": ["structure search with the learned potential PET-MAD and D3 (244 atoms): 400 s on 16 vCPUs (AMD EPYC).", "r²SCAN+rVV10 potentials and edges of a bulk crystal in our DFT code, 2 runs (7 to 8 atoms): 4 to 5 s each on 16 vCPUs (AMD EPYC).", "HSE06 band edges of a bulk crystal in our DFT code, 2 runs (7 to 8 atoms): 5 to 7 s each on 16 vCPUs (AMD EPYC).", "r²SCAN+rVV10 relaxation of a slab in our DFT code, 3 runs (84 to 244 atoms): 53 to 1,435 s each on 16 vCPUs (Intel Xeon).", "r²SCAN+rVV10 single point of a slab in our DFT code, 3 runs (84 to 244 atoms): 41 to 368 s each on 16 vCPUs (Intel Xeon)."]}